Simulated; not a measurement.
{"material": "P2₁/c MoO₂(10-1) on P2₁/m HfSe₃(001)", "family": "metals on semiconductors and insulators", "design": {"substrate": "HfSe3", "film": "MoO2", "fit": 1}, "method": "One abrupt interface between two stoichiometric slabs in vacuum, at 0 K, with the film strained to the substrate. Each crystal was relaxed beforehand in r²SCAN+rVV10 in VASP. The learned potential PET-MAD ranked its faces and endings, and with D3 chose the arrangement, and but for a ferromagnet set the film's thinning and inner displacements and each slab's far face, which DFT holds as they are. r²SCAN+rVV10 in our DFT code (PAW, 480 eV, dipole correction) relaxed up to 6 Å on each side of the interface, and the same atoms of each slab alone, for up to three pairs of endings. The values are those of the pair with the highest work of separation less what its two cuts cost in the potential. Band edges are those of the unstrained bulk crystals in HSE06, plus any spin–orbit shift from r²SCAN in VASP, lined up by the atoms' potentials in each slab's middle, and followed to the interface along any field there.", "check_against_measurements": {"summary": "The barriers were compared with published measurements on 249 pairs, whatever face was measured and with a pair's two barriers related by its measured gap, and were 0.45 eV off for electrons and 0.53 for holes (root mean square), with the largest misses on wide gaps. Their differences between two substrates under one metal beat predicting none, though for electrons only narrowly without the gaps of over 5 eV, but those between two metals on one substrate didn't: they were 0.44 eV off against 0.38, though 70% of those measured at 0.2 eV or more had the right sign. The works were compared with those of 62 pairs, mostly from liquid drops on ceramics or glass and then raised by 28% (the median by which the solid metals' calculated surface energies exceed their liquids' measured surface tensions), and were 0.76 J/m² too high on average, most of all on nitrides, SiC and diamond, and their differences were worse than predicting none (1.04 against 0.54 J/m²). The dipole is unchecked. Where two metals' barriers were calculated to differ by 0.65 eV or more, the measured difference was typically a third of that, so a ranking of metals is the calculation's, and may not hold in real contacts. The 25 electron barriers that were calculated at 0.6 eV or less, with 1.5 eV or more for holes, were 0.5 eV too low on average. About a fifth of the library was added after this comparison: most of its magnets, ordered alloys and semimetals, every crystal of over 24 atoms, and those with Pr, Nd or a noble gas. Eleven electron barriers with those metals, seven of them Cr's, were then 0.77 eV off, or 0.43 without Cr on BN, which was 2.2 eV too low. Three more were stopped unfinished.", "properties": {"electron barrier": {"bar": "missed, with an error in a change of substrate of 0.63 eV, against a bar of 0.40 and 1.31 for predicting no change", "least_change_taken_as_resolved": "0.65 eV"}, "hole barrier": {"bar": "missed, with an error in a change of substrate of 0.80 eV, against a bar of 0.40 and 1.71 for predicting no change", "least_change_taken_as_resolved": "0.8 eV"}}, "failed": {"a barrier's change between two metals on one substrate": "an error of 0.44 eV, against a bar of 0.40 and 0.38 for predicting no change", "work of separation": "an error in a change of 1.04 J/m², against a bar of 0.45 and 0.54 for predicting no change"}}, "known_limit": "Against measurements of liquid metals on crystals with a gap, this method's works of separation did worse than predicting no change. They are those of ideal, clean faces, and can be many times the measured ones, above all on diamond, SiC and nitrides.", "warnings": ["Nothing tests whether the two crystals would react, or whether this interface could be grown. Other faces, endings or oxygen contents can give very different values."], "caution": "Some of these results are doubtful; see the notes after them.", "substrate": {"formula": "HfSe3", "space_group": "P2_1/m", "lattice_lengths_A": [5.377, 3.723, 9.495], "face": "(001)", "cells_in_the_ending": 1, "outer_planes_before_relaxing": "Se₂, Hf at 1.6 Å, Se at 2.6 Å", "hse06_gap_eV": 0.83, "spin_orbit_coupling_included": true, "bare_ionisation_energy_eV": 5.64, "bare_electron_affinity_eV": 4.81}, "film": {"formula": "MoO2", "space_group": "P2_1/c", "lattice_lengths_A": [5.534, 4.865, 5.636], "face": "(10-1)", "cells_in_the_ending": 1, "outer_planes_before_relaxing": "O₂, Mo₂ at 1.1 Å, O₂ at 2.2 Å, O₂ at 2.5 Å", "bare_work_function_eV": 6.29}, "fit": "3 cells of MoO₂(10-1) on 4 of HfSe₃(001), with [101] along [100], in 80.1 Å² and 186 atoms; the film is strained by +2.0% and −3.5% in the plane and +0.2% along its normal", "values": {"electron_barrier_eV": 0.81, "hole_barrier_eV": 0.02, "work_of_separation_J_per_m2": 0.25, "shortest_distance_across_A": 3.18, "interface_dipole_eV": 0.67}, "standard_errors": {"electron_barrier_eV": 0.2, "hole_barrier_eV": 0.2}, "definitions": {"electron_barrier_eV": "The substrate's conduction edge less the Fermi level.", "hole_barrier_eV": "The Fermi level less the substrate's valence edge.", "work_of_separation_J_per_m2": "The energy to part the interface into two relaxed slabs, with the film still strained.", "shortest_distance_across_A": "The shortest distance between an atom of the substrate and one of the film.", "interface_dipole_eV": "How far joining raises the film's levels against the substrate's, from where a common vacuum level puts them.", "standard_errors": "Rough allowances for tied endings, a field in a slab or charge in r²SCAN's bands. They aren't statistical, and leave out the method's own error."}, "search": ["the learned potential PET-MAD, with D3's dispersion, relaxed 32 placings, and has a work of separation of 0.23 J/m² for this one", "HfSe₃ ends, before relaxing and in one cell of its face, in Se₂, Hf at 1.6 Å, Se at 2.6 Å", "MoO₂ ends, before relaxing and in one cell of its face, in O₂, Mo₂ at 1.1 Å, O₂ at 2.2 Å, O₂ at 2.5 Å"], "other_endings": [], "bonding": "shortest distance across 3.18 Å (O–Se, the film's atom first); contacts within 1.17 times their covalent radii and 0.7 Å of both atoms' shortest: none", "structure": {"cell_A": [[0.0, 5.377, 0.0], [-14.892, 0.0, 0.0], [0.0, 0.0, 53.76]], "symbols": "Se Se Hf Se Se Hf Se Se Se Se Hf Se Se Hf Se Se Se Se Hf Se Se Hf Se Se Se Se Hf Se Se Hf Se Se Se Se Hf Se Se Hf Se Se Se Se Hf Se Se Hf Se Se Se Se Hf Se Se Hf Se Se Se Se Hf Se Se Hf Se Se Se Se Hf Se Se Hf Se Se Se Se Hf Se Se Hf Se Se Se Se Hf Se Se Hf Se Se Se Se Hf Se Se Hf Se Se O O Mo Mo O O O O Mo Mo O O O O Mo Mo O O O O Mo Mo O O O O Mo Mo O O O O Mo Mo O O O O Mo Mo O O O O Mo Mo O O O O Mo Mo O O O O Mo Mo O O O O Mo Mo O O O O Mo Mo O O O O Mo Mo O O O O Mo Mo O O O O Mo Mo O O", "substrate_atoms": 96, "positions_from_the_learned_potential_A": [[-10.24, 5.16, 6.72], [-10.24, 2.14, 6.74], [-8.38, 0.96, 8.34], [-8.38, 3.65, 9.33], [-10.24, 0.96, 10.31], [-10.24, 3.65, 11.3], [-8.38, 2.45, 12.89], [-8.38, 4.82, 12.93], [-10.24, 1.01, 16.14], [-10.24, 3.38, 16.17], [-8.38, 2.18, 17.77], [-8.38, 4.88, 18.74], [-10.24, 2.18, 19.73], [-10.24, 4.88, 20.71], [-8.38, 3.68, 22.31], [-8.38, 0.67, 22.34], [-10.24, 2.24, 25.55], [-10.24, 4.61, 25.58], [-8.38, 3.42, 27.18], [-8.37, 0.73, 28.17], [-10.24, 3.41, 29.15], [-10.24, 0.72, 30.14], [-8.39, 4.92, 31.74], [-8.39, 1.89, 31.77], [-6.51, 5.16, 6.72], [-6.52, 2.14, 6.74], [-4.66, 0.96, 8.34], [-4.65, 3.65, 9.33], [-6.52, 0.96, 10.31], [-6.52, 3.65, 11.3], [-4.65, 2.45, 12.89], [-4.65, 4.82, 12.93], [-6.52, 1.01, 16.14], [-6.52, 3.38, 16.17], [-4.65, 2.18, 17.77], [-4.65, 4.88, 18.74], [-6.52, 2.18, 19.73], [-6.52, 4.88, 20.71], [-4.65, 3.68, 22.31], [-4.65, 0.67, 22.34], [-6.52, 2.24, 25.55], [-6.52, 4.61, 25.58], [-4.65, 3.42, 27.18], [-4.66, 0.73, 28.17], [-6.51, 3.41, 29.16], [-6.51, 0.73, 30.16], [-4.65, 4.91, 31.74], [-4.64, 1.88, 31.79], [-2.79, 5.16, 6.72], [-2.8, 2.14, 6.74], [-0.93, 0.96, 8.34], [-0.93, 3.65, 9.33], [-2.79, 0.96, 10.31], [-2.79, 3.65, 11.3], [-0.93, 2.45, 12.89], [-0.93, 4.82, 12.93], [-2.79, 1.01, 16.14], [-2.79, 3.38, 16.17], [-0.93, 2.18, 17.77], [-0.93, 4.88, 18.74], [-2.79, 2.18, 19.73], [-2.79, 4.88, 20.71], [-0.93, 3.68, 22.31], [-0.93, 0.67, 22.34], [-2.79, 2.24, 25.55], [-2.79, 4.61, 25.58], [-0.93, 3.42, 27.18], [-0.94, 0.73, 28.14], [-2.79, 3.41, 29.15], [-2.79, 0.73, 30.14], [-0.92, 4.92, 31.71], [-0.91, 1.89, 31.72], [-13.96, 5.16, 6.72], [-13.97, 2.14, 6.74], [-12.1, 0.96, 8.34], [-12.1, 3.65, 9.33], [-13.96, 0.96, 10.31], [-13.96, 3.65, 11.3], [-12.1, 2.45, 12.89], [-12.1, 4.82, 12.93], [-13.96, 1.01, 16.14], [-13.96, 3.38, 16.17], [-12.1, 2.18, 17.77], [-12.1, 4.88, 18.74], [-13.96, 2.18, 19.73], [-13.96, 4.88, 20.71], [-12.1, 3.68, 22.31], [-12.1, 0.67, 22.34], [-13.96, 2.24, 25.55], [-13.96, 4.61, 25.58], [-12.1, 3.42, 27.18], [-12.09, 0.73, 28.14], [-13.96, 3.41, 29.14], [-13.96, 0.72, 30.11], [-12.11, 4.93, 31.71], [-12.11, 1.9, 31.71], [-1.78, 3.58, 47.04], [-2.06, 0.83, 46.87], [-1.71, 2.27, 45.67], [-1.74, 4.81, 45.58], [-0.59, 0.86, 44.78], [-0.53, 3.53, 44.69], [-3.1, 2.2, 44.46], [-3.15, 4.84, 44.35], [-14.11, 0.95, 43.28], [-4.13, 3.38, 43.19], [-0.2, 4.87, 42.27], [-0.29, 2.14, 42.15], [-2.75, 0.82, 42.0], [-2.68, 3.46, 41.88], [-1.65, 4.96, 40.91], [-1.73, 2.0, 40.77], [-0.69, 3.5, 39.82], [-0.61, 0.76, 39.69], [-3.08, 4.82, 39.53], [-3.18, 2.09, 39.41], [-14.14, 3.58, 38.49], [-4.17, 0.63, 38.4], [-0.25, 2.12, 37.34], [-0.3, 4.76, 37.24], [-2.87, 3.44, 36.97], [-2.8, 0.73, 36.89], [-1.64, 2.15, 36.1], [-1.68, 4.69, 36.01], [-1.33, 0.76, 34.8], [-1.59, 3.39, 34.63], [-6.74, 3.58, 47.04], [-7.03, 0.83, 46.87], [-6.67, 2.27, 45.67], [-6.71, 4.81, 45.58], [-5.56, 0.86, 44.78], [-5.49, 3.53, 44.69], [-8.06, 2.2, 44.46], [-8.11, 4.84, 44.35], [-4.18, 0.95, 43.28], [-9.09, 3.38, 43.19], [-5.16, 4.87, 42.27], [-5.26, 2.14, 42.15], [-7.72, 0.82, 42.0], [-7.64, 3.46, 41.88], [-6.62, 4.96, 40.91], [-6.69, 2.0, 40.77], [-5.65, 3.5, 39.82], [-5.58, 0.76, 39.7], [-8.03, 4.82, 39.53], [-8.13, 2.09, 39.41], [-4.22, 3.58, 38.5], [-9.12, 0.63, 38.4], [-5.21, 2.12, 37.34], [-5.26, 4.76, 37.24], [-7.83, 3.43, 36.97], [-7.76, 0.73, 36.89], [-6.6, 2.15, 36.09], [-6.64, 4.69, 36.01], [-6.26, 0.76, 34.8], [-6.52, 3.39, 34.62], [-11.71, 3.58, 47.04], [-11.99, 0.83, 46.87], [-11.63, 2.27, 45.67], [-11.67, 4.81, 45.58], [-10.52, 0.86, 44.78], [-10.46, 3.53, 44.69], [-13.03, 2.2, 44.46], [-13.07, 4.84, 44.35], [-9.14, 0.95, 43.28], [-14.06, 3.38, 43.19], [-10.13, 4.87, 42.27], [-10.22, 2.14, 42.15], [-12.68, 0.82, 42.0], [-12.61, 3.46, 41.88], [-11.58, 4.96, 40.91], [-11.65, 2.0, 40.77], [-10.61, 3.5, 39.82], [-10.54, 0.76, 39.7], [-13.0, 4.82, 39.53], [-13.1, 2.09, 39.4], [-9.17, 3.58, 38.5], [-14.09, 0.63, 38.39], [-10.17, 2.13, 37.35], [-10.22, 4.76, 37.25], [-12.79, 3.44, 36.96], [-12.72, 0.73, 36.88], [-11.55, 2.15, 36.1], [-11.59, 4.69, 36.01], [-11.19, 0.76, 34.82], [-11.46, 3.38, 34.63]], "relaxed_positions_A": [[-10.24, 5.16, 6.72], [-10.24, 2.14, 6.74], [-8.38, 0.96, 8.34], [-8.38, 3.65, 9.33], [-10.24, 0.96, 10.31], [-10.24, 3.65, 11.3], [-8.38, 2.45, 12.89], [-8.38, 4.82, 12.93], [-10.24, 1.01, 16.14], [-10.24, 3.38, 16.17], [-8.38, 2.18, 17.77], [-8.38, 4.88, 18.74], [-10.24, 2.18, 19.73], [-10.24, 4.88, 20.71], [-8.38, 3.68, 22.31], [-8.38, 0.67, 22.34], [-10.24, 2.24, 25.55], [-10.24, 4.61, 25.58], [-8.38, 3.42, 27.18], [-8.37, 0.73, 28.18], [-10.24, 3.42, 29.15], [-10.24, 0.73, 30.14], [-8.39, 4.93, 31.79], [-8.39, 1.91, 31.78], [-6.51, 5.16, 6.72], [-6.52, 2.14, 6.74], [-4.66, 0.96, 8.34], [-4.65, 3.65, 9.33], [-6.52, 0.96, 10.31], [-6.52, 3.65, 11.3], [-4.65, 2.45, 12.89], [-4.65, 4.82, 12.93], [-6.52, 1.01, 16.14], [-6.52, 3.38, 16.17], [-4.65, 2.18, 17.77], [-4.65, 4.88, 18.74], [-6.52, 2.18, 19.73], [-6.52, 4.88, 20.71], [-4.65, 3.68, 22.31], [-4.65, 0.67, 22.34], [-6.52, 2.24, 25.55], [-6.52, 4.61, 25.58], [-4.65, 3.42, 27.18], [-4.66, 0.73, 28.18], [-6.52, 3.42, 29.16], [-6.51, 0.73, 30.17], [-4.64, 4.92, 31.77], [-4.64, 1.91, 31.78], [-2.79, 5.16, 6.72], [-2.8, 2.14, 6.74], [-0.93, 0.96, 8.34], [-0.93, 3.65, 9.33], [-2.79, 0.96, 10.31], [-2.79, 3.65, 11.3], [-0.93, 2.45, 12.89], [-0.93, 4.82, 12.93], [-2.79, 1.01, 16.14], [-2.79, 3.38, 16.17], [-0.93, 2.18, 17.77], [-0.93, 4.88, 18.74], [-2.79, 2.18, 19.73], [-2.79, 4.88, 20.71], [-0.93, 3.68, 22.31], [-0.93, 0.67, 22.34], [-2.79, 2.24, 25.55], [-2.79, 4.61, 25.58], [-0.93, 3.42, 27.18], [-0.94, 0.73, 28.15], [-2.79, 3.42, 29.15], [-2.79, 0.73, 30.14], [-0.92, 4.93, 31.73], [-0.91, 1.91, 31.7], [-13.96, 5.16, 6.72], [-13.97, 2.14, 6.74], [-12.1, 0.96, 8.34], [-12.1, 3.65, 9.33], [-13.96, 0.96, 10.31], [-13.96, 3.65, 11.3], [-12.1, 2.45, 12.89], [-12.1, 4.82, 12.93], [-13.96, 1.01, 16.14], [-13.96, 3.38, 16.17], [-12.1, 2.18, 17.77], [-12.1, 4.88, 18.74], [-13.96, 2.18, 19.73], [-13.96, 4.88, 20.71], [-12.1, 3.68, 22.31], [-12.1, 0.67, 22.34], [-13.96, 2.24, 25.55], [-13.96, 4.61, 25.58], [-12.1, 3.42, 27.18], [-12.09, 0.73, 28.15], [-13.96, 3.42, 29.14], [-13.96, 0.73, 30.11], [-12.12, 4.93, 31.74], [-12.12, 1.91, 31.71], [-1.77, 3.57, 46.94], [-2.06, 0.82, 46.76], [-1.7, 2.26, 45.56], [-1.74, 4.8, 45.48], [-0.59, 0.85, 44.67], [-0.52, 3.52, 44.59], [-3.09, 2.19, 44.35], [-3.14, 4.83, 44.25], [-14.1, 0.95, 43.18], [-4.12, 3.38, 43.08], [-0.19, 4.86, 42.17], [-0.29, 2.13, 42.04], [-2.75, 0.81, 41.9], [-2.67, 3.45, 41.78], [-1.65, 4.95, 40.8], [-1.72, 2.0, 40.67], [-0.67, 3.49, 39.71], [-0.57, 0.75, 39.62], [-3.05, 4.79, 39.41], [-3.15, 2.07, 39.27], [-14.13, 3.57, 38.37], [-4.18, 0.6, 38.3], [-0.25, 2.09, 37.25], [-0.35, 4.76, 37.16], [-2.91, 3.44, 36.76], [-2.92, 0.73, 36.72], [-1.66, 2.09, 36.02], [-1.71, 4.76, 35.93], [-1.45, 0.77, 34.62], [-1.46, 3.39, 34.61], [-6.74, 3.57, 46.94], [-7.02, 0.82, 46.76], [-6.66, 2.26, 45.56], [-6.7, 4.8, 45.48], [-5.55, 0.85, 44.67], [-5.49, 3.52, 44.59], [-8.06, 2.19, 44.35], [-8.1, 4.83, 44.25], [-4.17, 0.95, 43.18], [-9.09, 3.38, 43.08], [-5.16, 4.86, 42.17], [-5.25, 2.13, 42.04], [-7.71, 0.81, 41.9], [-7.64, 3.45, 41.78], [-6.61, 4.95, 40.8], [-6.68, 2.0, 40.67], [-5.63, 3.49, 39.72], [-5.54, 0.75, 39.62], [-8.0, 4.8, 39.41], [-8.11, 2.07, 39.27], [-4.21, 3.57, 38.37], [-9.14, 0.6, 38.31], [-5.21, 2.09, 37.25], [-5.32, 4.76, 37.15], [-7.87, 3.43, 36.74], [-7.88, 0.73, 36.7], [-6.62, 2.09, 36.0], [-6.66, 4.76, 35.91], [-6.4, 0.77, 34.6], [-6.4, 3.39, 34.6], [-11.7, 3.57, 46.94], [-11.98, 0.82, 46.76], [-11.63, 2.26, 45.56], [-11.67, 4.8, 45.48], [-10.52, 0.85, 44.67], [-10.45, 3.52, 44.59], [-13.02, 2.19, 44.35], [-13.07, 4.83, 44.25], [-9.14, 0.95, 43.18], [-14.05, 3.38, 43.08], [-10.12, 4.86, 42.17], [-10.22, 2.13, 42.04], [-12.68, 0.81, 41.9], [-12.6, 3.45, 41.78], [-11.58, 4.95, 40.8], [-11.65, 2.0, 40.67], [-10.59, 3.49, 39.72], [-10.5, 0.75, 39.62], [-12.97, 4.8, 39.4], [-13.07, 2.07, 39.27], [-9.16, 3.57, 38.37], [-14.1, 0.6, 38.3], [-10.17, 2.09, 37.26], [-10.28, 4.76, 37.17], [-12.84, 3.43, 36.74], [-12.84, 0.73, 36.7], [-11.57, 2.09, 36.02], [-11.62, 4.76, 35.93], [-11.3, 0.77, 34.64], [-11.34, 3.39, 34.62]], "largest_force_eV_per_A": 0.057}, "notes_on_the_results": {"warnings": ["The Fermi level has reached r²SCAN's own valence band, whose carriers hold it back, so the barriers are less sure. The edges are read just behind the relaxed atoms."]}, "run_times": ["structure search with the learned potential PET-MAD and D3 (186 atoms): 280 s on 16 vCPUs (Intel Xeon).", "r²SCAN+rVV10 potentials and edges of a bulk crystal in our DFT code (8 atoms): 6 s on 16 vCPUs (AMD EPYC).", "HSE06 band edges of a bulk crystal in our DFT code (8 atoms): 15 s on 16 vCPUs (AMD EPYC).", "r²SCAN+rVV10 relaxation of a slab in our DFT code, 3 runs (90 to 186 atoms): 247 to 2,373 s each on 16 vCPUs (Intel Xeon).", "r²SCAN+rVV10 single point of a slab in our DFT code, 3 runs (90 to 186 atoms): 55 to 747 s each on 16 vCPUs (AMD EPYC, Intel Xeon)."]}